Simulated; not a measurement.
{"subject": "Segregation of As to the Σ7 (21-30)[0001] symmetric tilt boundary of Ru (hcp)", "series": ["Guests at the Σ7 (21-30)[0001] symmetric tilt boundary of Ru (hcp), in which the guest changes", "As at the grain boundaries of Ru (hcp), in which the boundary changes", "As at the Σ7 (21-30)[0001] symmetric tilt boundary of hcp metals, in which the host changes"], "method": "Plane-wave PAW r²SCAN, at a cutoff of 450 eV, with no spin–orbit coupling, zero-point energy or entropy. The periodic cell has 108 sites and one guest for every 0.61 nm² of the boundary, 8.3 Å from its images. Its size is fixed, and its second boundary, whose atoms are held, is 12.2 Å away. The learned potential PET-MAD proposed forms at the boundary from 31 starts. r²SCAN relaxed 7 of those forms, mostly the likeliest to be lowest. The perfect crystal, in a cell of 96 sites, was searched likewise. The starts had the guest both on sites and in holes, and an atom that it replaces goes to the perfect crystal. A guest beside a vacancy wasn't tried, and a large one may lie lower there. Relaxations ran to 0.015 eV/Å, looser than the program's default, on 6 k-points with a Gaussian smearing of 0.25 eV. Each energy is a single point on 39 k-points, at a smearing of 0.15 eV, with a search for lower electronic states, extrapolated to no smearing. In those the program solves a few k-points and interpolates to the rest, which isn't its default, and the search's trials take a coarser mesh. The other cells' meshes are about as dense. The other methods are such single points on r²SCAN's lowest structures, scaled to their own volume of Ru: PBEsol (360 eV, lengths × 0.9954) and RPBE (360 eV, lengths × 1.0116). Neighbours are an element's atoms up to 1.25 times as far as its nearest. A segregation energy is a form's energy less that of the guest's lowest form in the perfect crystal, so a negative one means that the boundary binds it. Whether the guest would dissolve or precipitate isn't tested.", "known_errors": "In our tests on 14 cases in metals, twice the area moved the lowest segregation energy by 0.04 eV on average (6% of the mean size, and at most 0.20 eV), and the change in the work of separation by 0.05 eV on average (5% of the mean size, and at most 0.39 eV). Harder searches on other potentials found a form over 0.05 eV lower, in the bulk or at the boundary, in none of 40 random cases, and on the faces in 1 of 40.", "lab_check": "This sort missed its lab check, of segregation energies in metals. Differences between guests' enthalpies in one metal were off by 0.43 eV, or 139% of their measured size. The median of three of our higher-energy boundaries stood for a polycrystal. Ours is the lowest site's energy at 0 K, while a measurement is made hot, and averages over many sites.", "clean_boundary": {"method": "r²SCAN", "crystal": "hcp", "sigma": 7, "disorientation_deg": 21.79, "energy_J_m2": 1.841, "excess_volume_A": 0.29, "work_of_separation_J_m2": 5.22, "roomiest_hole_radius_A": 2.02, "roomiest_hole_radius_in_the_bulk_A": 1.89, "repeat_in_coincidence_cells": 1, "found_by": "A search of 1,330 trials on interatomic potentials, ranked by the learned PET-MAD, varied the grains' slide, the boundary's number of atoms and its repeat, at the crystal's composition. r²SCAN relaxed the lowest candidates, and this is the lowest of those that ended soundly, or the simplest that ties with it."}, "in_the_perfect_crystal": [{"form": "in place of Ru", "r²SCAN": {"site_without_the_guest": {"neighbours": "12 Ru at a mean 2.67 Å", "Voronoi_volume_A3": 13.5}, "guest_to_neighbours_A": {"Ru": [2.66, 2.66, 2.66, 2.66, 2.66, 2.66, 2.73, 2.74, 2.74, 2.74, 2.74, 2.74]}, "guest_Voronoi_volume_A3": 13.9, "largest_move_of_the_host_A": 0.04, "guest_Bader_charge_e": -0.15, "guest_Hirshfeld_moment_muB": 0.0}, "PBEsol": {"guest_Hirshfeld_moment_muB": 0.0}, "RPBE": {"guest_Hirshfeld_moment_muB": 0.0}}], "at_the_boundary": [{"form": "in place of Ru, 0.6 Å from the plane", "such_places_per_nm2": 3.28, "r²SCAN": {"site_without_the_guest": {"neighbours": "9 Ru at a mean 2.61 Å", "Voronoi_volume_A3": 14.0}, "guest_to_neighbours_A": {"Ru": [2.37, 2.44, 2.5, 2.59, 2.59, 2.59, 2.66, 2.66, 2.78]}, "guest_Voronoi_volume_A3": 13.8, "largest_move_of_the_host_A": 0.16, "guest_Bader_charge_e": -0.13, "guest_Hirshfeld_moment_muB": 0.0, "segregation_energy_eV": -1.64}, "PBEsol": {"guest_Hirshfeld_moment_muB": 0.0}, "RPBE": {"guest_Hirshfeld_moment_muB": 0.0}}, {"form": "in place of Ru, 1.8 Å from the plane (the tightest site)", "such_places_per_nm2": 3.28, "r²SCAN": {"site_without_the_guest": {"neighbours": "11 Ru at a mean 2.64 Å", "Voronoi_volume_A3": 13.3}, "guest_to_neighbours_A": {"Ru": [2.36, 2.45, 2.48, 2.58, 2.58, 2.58, 2.68, 2.68, 2.85]}, "guest_Voronoi_volume_A3": 13.8, "largest_move_of_the_host_A": 0.78, "guest_Bader_charge_e": -0.12, "guest_Hirshfeld_moment_muB": 0.0, "segregation_energy_eV": -1.56}}, {"form": "in place of Ru, 1.1 Å from the plane", "such_places_per_nm2": 3.28, "r²SCAN": {"site_without_the_guest": {"neighbours": "9 Ru at a mean 2.69 Å", "Voronoi_volume_A3": 15.2}, "guest_to_neighbours_A": {"Ru": [2.42, 2.52, 2.52, 2.56, 2.69, 2.74, 2.74, 2.76]}, "guest_Voronoi_volume_A3": 15.1, "largest_move_of_the_host_A": 0.23, "guest_Bader_charge_e": -0.15, "guest_Hirshfeld_moment_muB": 0.0, "segregation_energy_eV": -0.99}}, {"form": "in place of Ru, 2.3 Å from the plane", "such_places_per_nm2": 3.28, "r²SCAN": {"site_without_the_guest": {"neighbours": "11 Ru at a mean 2.68 Å", "Voronoi_volume_A3": 14.2}, "guest_to_neighbours_A": {"Ru": [2.43, 2.52, 2.53, 2.6, 2.68, 2.73, 2.73, 2.74, 3.03]}, "guest_Voronoi_volume_A3": 15.1, "largest_move_of_the_host_A": 0.86, "guest_Bader_charge_e": -0.15, "guest_Hirshfeld_moment_muB": 0.0, "segregation_energy_eV": -0.91}}, {"form": "in place of Ru, 0.6 Å from the plane", "such_places_per_nm2": 3.28, "r²SCAN": {"site_without_the_guest": {"neighbours": "11 Ru at a mean 2.63 Å", "Voronoi_volume_A3": 13.4}, "guest_to_neighbours_A": {"Ru": [2.5, 2.54, 2.6, 2.65, 2.66, 2.67, 2.68, 2.71, 2.71, 2.73, 2.73]}, "guest_Voronoi_volume_A3": 13.5, "largest_move_of_the_host_A": 0.12, "guest_Bader_charge_e": -0.16, "guest_Hirshfeld_moment_muB": 0.0, "segregation_energy_eV": -0.9}}, {"form": "in place of Ru, 1.0 Å from the plane (the roomiest site)", "such_places_per_nm2": 3.28, "r²SCAN": {"site_without_the_guest": {"neighbours": "13 Ru at a mean 2.87 Å", "Voronoi_volume_A3": 16.5}, "guest_off_that_site_A": 0.32, "guest_to_neighbours_A": {"Ru": [2.58, 2.64, 2.65, 2.75, 2.76, 2.92, 2.94, 2.97, 2.99, 3.11, 3.12, 3.15]}, "guest_Voronoi_volume_A3": 16.8, "largest_move_of_the_host_A": 0.18, "guest_Bader_charge_e": -0.11, "guest_Hirshfeld_moment_muB": 0.0, "segregation_energy_eV": -0.88}}], "lowest_form": {"segregation_energy_eV": {"r²SCAN": -1.64, "PBEsol": -1.67, "RPBE": -1.53}, "agreement": "The methods agree on the sign. In r²SCAN, PBEsol and RPBE the boundary binds the guest. They span 0.14 eV, or 8% of the largest."}, "cohesion": {"method": "The cell is parted at the weakest cut that was found for the clean boundary (others may be as weak) by 13 Å of vacuum, with a dipole correction, and relaxed. The change in the work of separation is the guest's energy on the faces less that in its lowest form at the boundary (Rice and Wang's measure), so a positive one strengthens it and a negative one embrittles it. This is ideal brittle parting, with no plasticity, and it matters only as far as the guest gathers there. r²SCAN relaxed 3 of the potential's forms on the faces. Some places that would also draw an added Ru atom out of the perfect crystal aren't counted for an added guest.", "lab_check": "This sort passed its lab check, of the sign of a guest's effect on cohesion in metals. Most of those measurements are loose, and the size of the change is unchecked.", "doubts": ["Some of these results are doubtful; see the notes after them."], "with_the_guest_in_its_lowest_form_on_or_just_under_either_face": {"form": "1.3 Å beyond the outermost plane of a face, with one Ru site left empty on the other face", "r²SCAN": {"site_without_the_guest": {"neighbours": "5 Ru at a mean 2.57 Å"}, "guest_to_neighbours_A": {"Ru": [2.49, 2.51, 2.52, 2.52]}, "largest_move_of_the_host_A": 0.16, "guest_Bader_charge_e": -0.23, "guest_Hirshfeld_moment_muB": 0.06, "change_in_work_function_eV": 0.35, "segregation_energy_eV": -3.42}, "PBEsol": {"guest_Hirshfeld_moment_muB": 0.0}, "RPBE": {"guest_Hirshfeld_moment_muB": 0.02}, "change_in_work_of_separation_eV_per_guest": {"r²SCAN": -1.77, "PBEsol": -1.71, "RPBE": -1.72}, "at_this_coverage": {"r²SCAN": {"J_m2": -0.46, "percent_of_the_clean_work": -8.9}}, "agreement": "The methods agree on the sign. In r²SCAN, PBEsol and RPBE it lowers the work of separation of the boundary. They span 0.06 eV, or 3% of the largest."}, "with_the_guest_left_where_that_cut_finds_it": "the same form", "notes_on_the_results": {"doubts": ["In r²SCAN, PBEsol and RPBE, on the faces, the cell without the guest is magnetic, which may be an artefact."]}}, "structure": {"about": "The lowest form at the boundary, relaxed in r²SCAN, in Å, from the guest outwards. The boundary is normal to z.", "cell": [[4.262, 7.154, 0.0], [-4.262, 7.154, 0.0], [0.0, 0.0, 24.483]], "atoms": "As 0.00 0.00 0.00; Ru 0.00 0.22 2.36; Ru 0.00 0.51 -2.38; Ru 0.00 2.49 -0.19; Ru 2.18 -0.58 -1.26; Ru -2.18 -0.58 -1.26; Ru 0.00 -2.19 -1.38; Ru 2.19 -0.85 1.25; Ru -2.19 -0.85 1.25; Ru 0.00 -2.45 1.31; Ru 2.18 1.77 1.70; Ru -2.18 1.78 1.70; Ru 2.14 2.00 -1.93; Ru -2.14 2.00 -1.93; Ru 2.14 -3.17 -0.07; Ru -2.15 -3.17 -0.06; Ru 0.00 2.72 3.03; Ru 0.00 3.02 -3.12; Ru 0.00 -1.57 -4.06; Ru 2.12 -0.35 3.81; Ru -2.13 -0.35 3.81; Ru 2.13 -0.03 -3.85; Ru -2.13 -0.03 -3.85; Ru 0.00 -1.88 3.99; Ru 2.14 -2.61 -2.86; Ru -2.14 -2.61 -2.86; Ru 2.13 -2.93 2.79; Ru -2.13 -2.93 2.79; Ru 0.00 -4.60 -0.26; Ru 0.00 4.72 1.32; Ru 0.00 0.65 4.95; Ru 0.00 0.98 -5.00; Ru 0.00 4.98 -1.37; Ru 0.00 -4.13 -3.12; Ru 0.00 -4.42 3.04; Ru 2.13 2.17 4.53; Ru -2.13 2.17 4.53; Ru 2.13 2.50 -4.60; Ru -2.13 2.50 -4.60; Ru 2.13 -2.09 -5.53; Ru -2.13 -2.09 -5.53; Ru 2.13 -2.42 5.47; Ru -2.13 -2.42 5.47; Ru 0.00 3.18 5.73; Ru 0.00 5.26 4.01; Ru 0.00 3.52 -5.78; Ru 2.13 0.14 6.43; Ru -2.13 0.14 6.43; Ru 0.00 -3.63 -5.78; Ru 0.00 -1.40 6.69; Ru 0.00 -1.06 -6.75; Ru 2.13 0.48 -6.49; Ru -2.13 0.48 -6.49; Ru 0.00 5.59 -4.08; Ru 0.00 -3.96 5.73; Ru 0.00 -6.99 0.07; Ru 0.00 -6.67 -2.44; Ru 0.00 -6.95 2.47; Ru 0.00 1.14 7.61; Ru 0.00 1.50 -7.68; Ru 0.00 -6.17 -5.02; Ru 2.13 2.67 7.21; Ru -2.13 2.67 7.21; Ru 2.13 3.02 -7.24; Ru -2.13 3.02 -7.24; Ru 0.00 -6.50 4.99; Ru 2.13 -1.94 8.15; Ru -2.13 -1.94 8.15; Ru 2.13 -1.56 -8.23; Ru -2.13 -1.56 -8.23; Ru 0.00 5.75 6.69; Ru 0.00 -3.11 -8.40; Ru 0.00 -3.46 8.37; Ru 0.00 6.09 -6.75; Ru 0.00 3.69 8.37; Ru 0.00 4.04 -8.40; Ru -2.13 0.60 9.10; Ru 2.13 0.60 9.10; Ru 0.00 -0.93 9.38; Ru 0.00 -0.52 -9.46; Ru 2.13 0.97 -9.18; Ru -2.13 0.97 -9.18; Ru 0.00 -5.65 -7.69; Ru 0.00 -6.01 7.62; Ru 0.00 1.64 10.26; Ru 2.13 3.16 9.80; Ru -2.13 3.16 9.80; Ru 2.13 3.51 -9.76; Ru -2.13 3.51 -9.76; Ru 0.00 1.96 -10.54; Ru 2.13 -1.42 10.86; Ru -2.13 -1.42 10.86; Ru 2.13 -1.02 -10.94; Ru -2.13 -1.02 -10.94; Ru 0.00 6.23 9.38; Ru 0.00 -2.61 -10.98; Ru 0.00 -3.00 10.98; Ru 0.00 6.63 -9.46; Ru 0.00 -5.51 10.26; Ru 0.00 4.16 10.98; Ru 0.00 -5.20 -10.54; Ru 0.00 4.54 -10.98; Ru 2.13 1.12 11.89; Ru -2.13 1.12 11.89; Ru 0.00 -0.34 12.14; Ru 2.13 3.49 -12.14; Ru -2.13 3.49 -12.14; Ru 0.00 6.82 12.14"}, "run_times": ["relaxations with the learned potential PET-MAD, which propose the guest's sites, 3 runs (96 to 108 atoms): 85 to 106 s each on 16 vCPUs (AMD EPYC, Intel Xeon).", "r²SCAN relaxation, 14 runs (96 to 108 atoms): 79 to 676 s each on 8 vCPUs (AMD EPYC, AMD EPYC 9755, Intel Xeon).", "r²SCAN single point, with a search for lower electronic states, in the DFT code, 2 runs (96 atoms): 659 to 1,087 s each on 8 vCPUs (AMD EPYC, Intel Xeon 6975P-C).", "PBEsol stresses of the perfect crystal, for its lattice, in the DFT code (2 atoms): 13 s on 16 vCPUs (AMD EPYC).", "PBEsol single point, with a search for lower electronic states, in the DFT code, 4 runs (96 to 108 atoms): 295 to 588 s each on 8 vCPUs (AMD EPYC, AMD EPYC 9755).", "RPBE stresses of the perfect crystal, for its lattice, in the DFT code (2 atoms): 13 s on 16 vCPUs (AMD EPYC).", "RPBE single point, with a search for lower electronic states, in the DFT code, 4 runs (96 to 108 atoms): 255 to 661 s each on 8 vCPUs (AMD EPYC, AMD EPYC 9755).", "r²SCAN single point, with a search for lower electronic states, in the DFT code, 2 runs (108 atoms): 38 to 113 s each on one H200.", "r²SCAN single point, with a search for lower electronic states, in the DFT code, 8 runs (108 atoms): 36 to 155 s each on one H100.", "r²SCAN relaxation, in which at least one calculation stopped for want of memory: 272 s on 8 vCPUs (AMD EPYC).", "r²SCAN relaxation (108 atoms): 410 s on 16 vCPUs (AMD EPYC).", "r²SCAN relaxation, 5 runs (108 to 109 atoms): 25 to 36 s each on one H100.", "PBEsol single point, with a search for lower electronic states, in the DFT code (108 atoms): 43 s on one H100.", "PBEsol single point, with a search for lower electronic states, in the DFT code (108 atoms): 59 s on one H200.", "RPBE single point, with a search for lower electronic states, in the DFT code (108 atoms): 48 s on one H100.", "RPBE single point, with a search for lower electronic states, in the DFT code (108 atoms): 53 s on one H200."]}